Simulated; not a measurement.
{"material": "Fm-3m Pt(111) on P4₂/mbc SeO₂(100)", "family": "metals on semiconductors and insulators", "design": {"substrate": "SeO2", "film": "Pt", "fit": 1}, "method": "One abrupt interface between two stoichiometric slabs in vacuum, at 0 K, with the film strained to the substrate. Indices are on the axes of each space group's standard setting. Each crystal was relaxed beforehand in r²SCAN+rVV10 in VASP. The learned potential PET-MAD ranked its faces and endings, and with D3 chose the arrangement, and but for magnetic metals and some other magnets set the film's thinning and inner displacements and each slab's far face, which DFT holds as they are. r²SCAN+rVV10 in our DFT code (PAW, 480 eV, dipole correction) relaxed up to 6 Å on each side of the interface, and the same atoms of each slab alone, for up to three pairs of endings. The values are those of the pair with the highest work of separation less the cost of its two cuts, which is the potential's less what the bare slabs gain in DFT. Band edges are those of the unstrained bulk crystals in HSE06, plus any spin–orbit shift from r²SCAN in VASP, lined up by the atoms' potentials in each slab's middle, and followed to the interface along any field there.", "check_against_measurements": {"summary": "The barriers were compared with published measurements on 249 pairs, whatever face was measured and with a pair's two barriers related by its measured gap, and were 0.45 eV off for electrons and 0.53 for holes (root mean square), with the largest misses on wide gaps. Their differences between two substrates under one metal beat predicting none, though for electrons only narrowly without the gaps of over 5 eV, but those between two metals on one substrate didn't: they were 0.44 eV off against 0.38, though 70% of those measured at 0.2 eV or more had the right sign. The works were compared with those of 62 pairs, mostly from liquid drops on ceramics or glass and then raised by 28% (the median by which the solid metals' calculated surface energies exceed their liquids' measured surface tensions), and were 0.76 J/m² too high on average, most of all on nitrides, SiC and diamond, and their differences were worse than predicting none (1.04 against 0.54 J/m²). The dipole is unchecked. Where two metals' barriers were calculated to differ by 0.65 eV or more, the measured difference was typically a third of that, so a ranking of metals is the calculation's, and may not hold in real contacts. The 25 electron barriers that were calculated at 0.6 eV or less, with 1.5 eV or more for holes, were 0.5 eV too low on average. About a fifth of the library was added after this comparison: most of its magnets, ordered alloys and semimetals, every crystal of over 24 atoms, and those with Pr, Nd or a noble gas. Eleven electron barriers with those metals, seven of them Cr's, were then 0.77 eV off, or 0.43 without Cr on BN, which was 2.2 eV too low. Three more were stopped unfinished.", "properties": {"electron barrier": {"bar": "missed, with an error in a change of substrate of 0.63 eV, against a bar of 0.40 and 1.31 for predicting no change", "least_change_taken_as_resolved": "0.65 eV"}, "hole barrier": {"bar": "missed, with an error in a change of substrate of 0.80 eV, against a bar of 0.40 and 1.71 for predicting no change", "least_change_taken_as_resolved": "0.8 eV"}}, "failed": {"a barrier's change between two metals on one substrate": "an error of 0.44 eV, against a bar of 0.40 and 0.38 for predicting no change", "work of separation": "an error in a change of 1.04 J/m², against a bar of 0.45 and 0.54 for predicting no change"}}, "known_limit": "Against measurements of liquid metals on crystals with a gap, this method's works of separation did worse than predicting no change. They are those of ideal, clean faces, and can be many times the measured ones, above all on diamond, SiC and nitrides.", "warnings": ["Nothing tests how far the two crystals would react in time, or whether this interface could be grown. Other faces, endings or oxygen contents can give very different values."], "substrate": {"formula": "SeO2", "space_group": "P4_2/mbc", "lattice_lengths_A": [8.244, 8.244, 5.059], "face": "(100)", "cells_in_the_ending": 1, "outer_planes_before_relaxing": "O, SeO₂ at 1.6 Å, SeO at 2.1 Å, SeO at 3.1 Å", "on_the_relaxed_bare_face": "each element's outermost atom lies at a depth of 0.0 Å for O and 1.6 Å for Se", "hse06_gap_eV": 5.02, "r2scan_rvv10_gap_without_spin_orbit_coupling_eV": 4.0, "spin_orbit_coupling_included": true, "bare_ionisation_energy_eV": 9.13, "bare_electron_affinity_eV": 4.12}, "film": {"formula": "Pt", "space_group": "Fm-3m", "lattice_lengths_A": [3.935, 3.935, 3.935], "face": "(111)", "cells_in_the_ending": 1, "outer_planes_before_relaxing": "Pt, Pt at 2.3 Å", "note": "The lattice lengths are the unstrained crystal's, and the bare levels the strained film's.", "bare_work_function_eV": 5.78}, "fit": "6 cells of Pt(111) on 1 of SeO₂(100), with [1-21] along [001], in 41.7 Å² and 96 atoms; the film is strained by +5.0% and −1.2% in the plane and −2.3% along its normal", "values": {"electron_barrier_eV": 1.08, "hole_barrier_eV": 3.94, "work_of_separation_J_per_m2": 0.46, "shortest_distance_across_A": 2.1, "interface_dipole_eV": 0.59}, "standard_errors": {}, "definitions": {"electron_barrier_eV": "The substrate's conduction edge less the Fermi level.", "hole_barrier_eV": "The Fermi level less the substrate's valence edge.", "work_of_separation_J_per_m2": "The energy to part the interface into two relaxed slabs, with the film still strained.", "shortest_distance_across_A": "The shortest distance between an atom of the substrate and one of the film.", "interface_dipole_eV": "How far joining raises the film's levels against the substrate's, from where a common vacuum level puts them."}, "search": ["the learned potential PET-MAD, with D3's dispersion, relaxed 32 placings, and has a work of separation of 0.65 J/m² for this one", "SeO₂ ends, before relaxing and in one cell of its face, in O, SeO₂ at 1.6 Å, SeO at 2.1 Å, SeO at 3.1 Å"], "other_endings": [], "bonding": "shortest distance across 2.10 Å (Pt–O, the film's atom first); contacts within 1.17 times their covalent radii and 0.7 Å of both atoms' shortest: Pt–O 2.4 per nm² at 2.10 Å", "structure": {"cell_A": [[5.059, 0.0, 0.0], [0.0, 8.244, 0.0], [0.0, 0.0, 48.0]], "symbols": "O Se O O O Se Se O O O Se O O Se O O O Se Se O O O Se O O Se O O O Se Se O O O Se O O Se O O O Se Se O O O Se O O Se O O O Se Se O O O Se O Pt Pt Pt Pt Pt Pt Pt Pt Pt Pt Pt Pt Pt Pt Pt Pt Pt Pt Pt Pt Pt Pt Pt Pt Pt Pt Pt Pt Pt Pt Pt Pt Pt Pt Pt Pt", "substrate_atoms": 60, "positions_from_the_learned_potential_A": [[5.04, 2.52, 6.84], [5.05, 2.3, 8.42], [1.25, 0.96, 8.6], [3.79, 0.95, 8.62], [2.54, 3.68, 8.77], [2.53, 5.26, 9.13], [2.52, 1.07, 9.84], [2.51, 7.72, 10.3], [3.81, 5.26, 10.39], [1.21, 5.24, 10.34], [5.05, 6.59, 10.52], [5.06, 1.47, 11.19], [0.01, 6.76, 12.13], [5.06, 1.72, 12.79], [1.27, 3.01, 12.85], [3.79, 3.02, 12.85], [2.53, 0.5, 13.14], [2.53, 7.13, 13.42], [2.53, 3.01, 14.14], [2.53, 4.62, 14.43], [3.79, 7.11, 14.71], [1.26, 7.11, 14.71], [0.0, 5.82, 14.73], [0.0, 2.7, 15.34], [0.0, 5.54, 16.35], [0.0, 2.42, 16.96], [1.26, 1.13, 16.97], [3.79, 1.13, 16.97], [2.53, 3.62, 17.26], [2.53, 5.24, 17.55], [2.53, 1.11, 18.26], [2.53, 7.74, 18.55], [3.79, 5.25, 18.84], [1.26, 5.25, 18.84], [0.0, 6.54, 18.85], [0.0, 1.42, 19.46], [0.0, 6.83, 20.47], [0.0, 1.7, 21.08], [1.26, 2.99, 21.09], [3.79, 2.99, 21.09], [2.53, 0.5, 21.38], [2.53, 7.13, 21.67], [2.53, 3.01, 22.38], [2.53, 4.61, 22.71], [3.79, 7.11, 22.98], [1.27, 7.11, 22.98], [5.06, 5.84, 22.96], [0.01, 2.72, 23.71], [5.06, 5.5, 24.57], [5.04, 2.64, 25.32], [1.19, 1.31, 25.56], [3.79, 1.34, 25.49], [2.51, 3.79, 25.68], [2.5, 5.41, 25.84], [2.52, 1.3, 26.76], [2.53, 7.93, 26.95], [3.8, 5.54, 27.13], [1.22, 5.54, 27.13], [5.03, 6.81, 26.79], [5.05, 7.72, 28.16], [0.44, 5.95, 41.16], [1.3, 4.57, 38.92], [4.7, 7.32, 36.73], [0.52, 5.95, 34.54], [1.41, 4.58, 32.34], [4.83, 4.54, 30.08], [0.44, 0.45, 41.16], [1.3, 7.32, 38.92], [4.7, 1.82, 36.73], [0.53, 0.45, 34.54], [1.43, 7.32, 32.35], [4.78, 7.29, 30.16], [2.97, 7.32, 41.16], [3.83, 5.94, 38.92], [2.18, 0.45, 36.73], [3.06, 7.32, 34.55], [3.97, 5.97, 32.32], [2.29, 5.91, 30.12], [0.44, 3.2, 41.16], [1.3, 1.82, 38.92], [4.7, 4.57, 36.73], [0.53, 3.2, 34.53], [1.41, 1.83, 32.35], [4.82, 1.87, 30.11], [2.97, 1.82, 41.16], [3.83, 0.45, 38.92], [2.18, 3.19, 36.73], [3.06, 1.83, 34.54], [3.95, 0.46, 32.36], [2.31, 0.49, 30.14], [2.97, 4.57, 41.16], [3.83, 3.2, 38.92], [2.18, 5.94, 36.73], [3.06, 4.58, 34.53], [3.93, 3.21, 32.34], [2.29, 3.2, 30.09]], "relaxed_positions_A": [[5.04, 2.52, 6.84], [5.05, 2.3, 8.42], [1.25, 0.96, 8.6], [3.79, 0.95, 8.62], [2.54, 3.68, 8.77], [2.53, 5.26, 9.13], [2.52, 1.07, 9.84], [2.51, 7.72, 10.3], [3.81, 5.26, 10.39], [1.21, 5.24, 10.34], [5.05, 6.59, 10.52], [5.06, 1.47, 11.19], [0.01, 6.76, 12.13], [5.06, 1.72, 12.79], [1.27, 3.01, 12.85], [3.79, 3.02, 12.85], [2.53, 0.5, 13.14], [2.53, 7.13, 13.42], [2.53, 3.01, 14.14], [2.53, 4.62, 14.43], [3.79, 7.11, 14.71], [1.26, 7.11, 14.71], [0.0, 5.82, 14.73], [0.0, 2.7, 15.34], [0.0, 5.54, 16.35], [0.0, 2.42, 16.96], [1.26, 1.13, 16.97], [3.79, 1.13, 16.97], [2.53, 3.62, 17.26], [2.53, 5.24, 17.55], [2.53, 1.11, 18.26], [2.53, 7.74, 18.55], [3.79, 5.25, 18.84], [1.26, 5.25, 18.84], [0.0, 6.54, 18.85], [0.0, 1.42, 19.46], [0.0, 6.83, 20.47], [0.0, 1.7, 21.08], [1.26, 2.99, 21.09], [3.79, 2.99, 21.09], [2.53, 0.5, 21.38], [2.53, 7.13, 21.67], [2.53, 3.01, 22.38], [2.53, 4.61, 22.67], [3.8, 7.1, 22.94], [1.26, 7.1, 22.94], [5.06, 5.8, 22.91], [0.02, 2.68, 23.68], [5.05, 5.44, 24.49], [5.03, 2.61, 25.31], [1.18, 1.31, 25.57], [3.78, 1.35, 25.46], [2.49, 3.75, 25.64], [2.5, 5.37, 25.82], [2.52, 1.26, 26.79], [2.53, 7.88, 26.83], [3.8, 5.5, 27.05], [1.22, 5.51, 27.06], [5.03, 6.8, 26.72], [5.04, 7.71, 28.07], [0.39, 5.99, 41.13], [1.26, 4.61, 38.89], [4.66, 7.36, 36.7], [0.5, 5.99, 34.53], [1.42, 4.6, 32.35], [4.88, 4.58, 30.11], [0.39, 0.49, 41.13], [1.26, 7.36, 38.89], [4.66, 1.86, 36.7], [0.5, 0.49, 34.52], [1.42, 7.36, 32.34], [4.83, 7.33, 30.12], [2.92, 7.36, 41.13], [3.79, 5.99, 38.89], [2.13, 0.49, 36.7], [3.03, 7.36, 34.53], [3.98, 6.0, 32.34], [2.34, 5.96, 30.14], [0.39, 3.24, 41.13], [1.26, 1.86, 38.89], [4.66, 4.61, 36.7], [0.5, 3.24, 34.52], [1.4, 1.87, 32.34], [4.88, 1.89, 30.09], [2.92, 1.87, 41.13], [3.79, 0.49, 38.89], [2.13, 3.24, 36.7], [3.03, 1.86, 34.53], [3.95, 0.5, 32.35], [2.35, 0.52, 30.12], [2.92, 4.61, 41.13], [3.79, 3.24, 38.89], [2.13, 5.98, 36.7], [3.04, 4.62, 34.52], [3.92, 3.24, 32.35], [2.36, 3.24, 30.07]], "largest_force_eV_per_A": 0.041}, "run_times": ["structure search with the learned potential PET-MAD and D3 (96 atoms): 216 s on 16 vCPUs (Intel Xeon).", "r²SCAN+rVV10 potentials and edges of a bulk crystal in our DFT code (24 atoms): 6 s on 16 vCPUs (AMD EPYC).", "HSE06 band edges of a bulk crystal in our DFT code (24 atoms): 14 s on 16 vCPUs (AMD EPYC).", "r²SCAN+rVV10 relaxation of a slab in our DFT code, 3 runs (36 to 96 atoms): 35 to 432 s each on 16 vCPUs (AMD EPYC, Intel Xeon).", "r²SCAN+rVV10 single point of a slab in our DFT code, 3 runs (36 to 96 atoms): 17 to 152 s each on 16 vCPUs (AMD EPYC, Intel Xeon)."]}